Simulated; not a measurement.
{"formula": "Ti4VS8", "space_group": "C2/m", "property": "altermagnetism and spin splitting", "method": {"name": "r²SCAN", "program": "dft", "known_error": "Its classing of a given order agreed with a second analysis for all 137 antiferromagnets in our tests, so it is as sure as the calculated order and structure."}, "notes": ["In the calculated order, spins are opposed in all of the V–V pairs at 6.77 Å and in none at 6.83 Å. The real crystal's pattern can be another.", "The remaining notes are on the crystal's structure and ground state.", "Without a U, r²SCAN can turn an insulating sulfide or selenide with moments into a metal, as r²SCAN did GaV₄S₈ in our tests, though most such metals had no gap in HSE06 either.", "r²SCAN can give a metal moments that are too large, or that the real one lacks, and can choose the wrong order."], "caution": "The crystal's structure or ground state is in some doubt; see the notes after the results.", "values": {"is_altermagnet": false, "largest_spin_moment_within_a_sphere_μB": 1.97}, "structure": {"cell": {"a": 11.682, "b": 6.849, "c": 8.257, "beta": 134.31}, "sites": [["Ti", "4g", 0, 0.2616, 0], ["Ti", "4i", 0.2603, 0, 0.5078], ["V", "2c", 0, 0, 0.5], ["S", "4i", 0.0307, 0, 0.8267], ["S", "4i", 0.4578, 0, 0.1662], ["S", "8j", 0.2095, 0.2456, 0.6684]], "relaxed_in": "r²SCAN", "starting_structure": "a guess, made by putting other elements into another crystal's structure, and relaxing or resizing it with learned potentials"}, "ground_state": {"method": "r²SCAN", "program": "dft", "energy_above_hull_meV_per_atom": 0, "magnetic_order": "antiferromagnetic"}, "notes_on_the_results": {"notes": ["It isn't an altermagnet, since a translation takes one spin's atoms to the other's, which makes the two spins' bands the same at every k-point. None of the orders that were searched is one.", "The remaining notes are on the crystal's structure and ground state.", "Learned potentials relaxed some other structures of this formula and put them higher, and DFT didn't calculate them, so one may still be lower."]}}